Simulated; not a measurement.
{"subject": "a clean grain boundary", "material": "RhAl (CsCl type)", "boundary": "Σ3 (112)[1-10] symmetric tilt boundary", "method": "Plane-wave PAW DFT in our DFT code, at 0 K, without vibrations or spin–orbit coupling. The cell is a periodic bicrystal of 48 atoms, with two equivalent boundaries about 15 Å apart. r²SCAN relaxed its atoms (to 0.01 eV/Å, from a shaken start in place of the program's test for saddles) and its third vector, with the other two held at r²SCAN's bulk lattice. The boundary's energy is the bicrystal's excess over the perfect crystal, on the same k-points in the plane. The work of separation is the energy to part one boundary into two faces in the same repeat, so it has no plastic work and no larger reconstruction. The faces are as the cut leaves them, and may keep part of the boundary. r²SCAN relaxed the faces on a coarser mesh, and their energy is on the bicrystal's. The values in PBEsol and RPBE are single points on r²SCAN's structures, scaled evenly to each method's own bulk volume. The bicrystal's mesh has 160 k-points, a Gaussian smearing of 0.15 eV is extrapolated to none, and the smooth cutoff's middle is 450 eV in r²SCAN, 450 eV in PBEsol and 450 eV in RPBE. The search for lower electronic states was on for these energies.", "search": "Potentials only proposed the structures. 1,212 trials, many with annealing, varied the grains' slide and the boundary's number of atoms, in repeats of up to 4 coincidence cells, at the crystal's own composition. Most ran on the learned potential NEP89, and the learned potential PET-MAD ranked the best. The first two searches, which were independent, ended on the same energy. No other form came close on the potential, and r²SCAN relaxed this one. The cut is the weakest that the potential found among 21 flat and wavy ones.", "lab_check": "Our energies of conducting compounds' boundaries have no lab check, as we found no usable measurement.", "our_tests": "These are of samples from all our crystals. Of 62 boundaries searched again, about three times as long and from other seeds, 4 fell by 3 to 5% in energy and no other by over 1%. In 30, grains 1.7 times as thick changed the energy by 1.3% on average (at most 6.5%), and the excess volume by 0.03 Å (10% of its mean). Relaxing 13 again, with no symmetry and the program's own tolerances and test for saddles, left 12 within 0.5%, while one grain of the other transformed. On six, VASP's r²SCAN was within 3% of our DFT code's in the work of separation, and in the energy within 4%, or 0.003 J/m² for a twin of 0.02.", "doubts": ["Its work of separation is an upper bound, as a larger repeat or a further search may find a weaker cut."], "geometry": {"relation": "The upper grain is the lower one turned by 180° about the boundary's normal.", "disorientation_deg": 60.0, "lower_grain's_directions": {"x": "[1-10]", "y": "[11-1]"}, "r²SCAN_lattice_constants_A": [2.979, 2.979, 2.979], "in_series": ["symmetric tilt about [1-10], at 70.5° (the tilt angle, which is 0° on (001))", "symmetric tilt about [-111], at 60.0° (the tilt angle, which is 0° on (110))", "the misorientation of the (111) twin, on other planes through [1-10], at 90.0° (the plane's inclination to (111))"]}, "boundary_energy_J_m2": {"r²SCAN": 0.646, "PBEsol": 0.606, "RPBE": 0.536}, "work_of_separation_J_m2": {"r²SCAN": 3.93, "PBEsol": 4.13, "RPBE": 3.22}, "agreement": "The methods agree on the sign of the boundary's energy, and span 17% of r²SCAN's value. The methods agree on the sign of the work of separation, and span 23% of r²SCAN's value.", "r²SCAN_form": {"about": "A bond joins unlike atoms within 3.22 Å, so any between like atoms go uncounted. An atom is disturbed if its nearest shells, of twelve or more atoms, lie, as a root mean square, over a tenth of the shortest bond from their places in either grain. A hole's radius is the distance from its middle to the nearest nucleus. Counts are for one boundary.", "excess_volume_A3_per_A2": 0.18, "repeat_in_coincidence_cells": 1, "repeat's_area_A2": 21.7, "the_boundary's_plane_is": "a mirror", "disturbed_atoms_per_nm2": 27.6, "net_bonds_missing_per_nm2": 9.2, "bonds_cut_in_separation_per_nm2": 27.6, "shortest_distances_A": {"bicrystal": {"Al–Al": 2.68, "Al–Rh": 2.5, "Rh–Rh": 2.75}, "bulk": {"Al–Al": 2.98, "Al–Rh": 2.58, "Rh–Rh": 2.98}}, "roomiest_hole's_radius_A": {"bicrystal": 1.9, "bulk": 1.67}}, "r²SCAN_sites": {"about": "The 4 most disturbed of the boundary's unlike sites, and then the bulk's.", "columns": ["element", "height_over_the_boundary_A", "in_each_repeat", "bonds", "shortest_bond_A", "mean_bond_A", "voronoi_volume_A3", "bader_charge_e"], "rows": [["Al", 0.0, 1, 8, 2.57, 2.64, 14.2, 2.02], ["Rh", 0.0, 1, 8, 2.57, 2.62, 14.0, -2.35], ["Rh", 1.37, 2, 7, 2.5, 2.58, 13.7, -1.98], ["Al", 1.34, 2, 7, 2.56, 2.59, 13.7, 2.0], ["Rh", "bulk", null, 8, 2.58, 2.58, 13.2, -2.15], ["Al", "bulk", null, 8, 2.58, 2.58, 13.2, 2.15]]}, "r²SCAN_structure": {"about": "The relaxed bicrystal, in Cartesian Å. One boundary lies at z = 14.77, and the other at about 0.", "cell": [[4.212, 0.0, 0.0], [0.0, 5.159, 0.0], [0.0, 0.0, 29.547]], "atoms": ["Al 2.11 0.05 0.00", "Rh 2.11 2.63 0.00", "Al 0.00 1.77 1.34", "Rh 0.00 4.33 1.37", "Al 2.11 3.46 2.48", "Rh 2.11 0.89 2.51", "Al 0.00 0.02 3.73", "Rh 0.00 2.59 3.78", "Al 2.11 1.73 4.95", "Rh 2.11 4.31 4.95", "Al 0.00 3.45 6.17", "Rh 0.00 0.86 6.18", "Al 2.11 0.00 7.39", "Rh 2.11 2.58 7.39", "Rh 0.00 4.30 8.60", "Al 0.00 1.71 8.60", "Rh 2.11 0.85 9.82", "Al 2.11 3.43 9.83", "Rh 0.00 2.57 11.00", "Al 0.00 5.14 11.05", "Rh 2.11 4.26 12.26", "Al 2.11 1.70 12.29", "Rh 0.00 0.83 13.40", "Al 0.00 3.39 13.43", "Al 2.11 5.11 14.77", "Rh 2.11 2.53 14.77", "Al 0.00 3.39 16.11", "Rh 0.00 0.83 16.15", "Al 2.11 1.70 17.25", "Rh 2.11 4.26 17.28", "Al 0.00 5.14 18.50", "Rh 0.00 2.57 18.55", "Al 2.11 3.43 19.72", "Rh 2.11 0.85 19.73", "Al 0.00 1.71 20.95", "Rh 0.00 4.30 20.95", "Al 2.11 0.00 22.16", "Rh 2.11 2.58 22.16", "Rh 0.00 0.86 23.37", "Al 0.00 3.45 23.37", "Rh 2.11 4.31 24.59", "Al 2.11 1.73 24.60", "Rh 0.00 2.59 25.77", "Al 0.00 0.02 25.82", "Rh 2.11 0.89 27.04", "Al 2.11 3.46 27.07", "Rh 0.00 4.33 28.17", "Al 0.00 1.77 28.21"]}, "run_times": ["search for the boundary's low forms, on the learned potential NEP89 (in LAMMPS) and the learned potential PET-MAD, 2 runs: 477 to 491 s each on 16 vCPUs (AMD EPYC).", "r²SCAN relaxation of the bulk, in our DFT code (2 atoms): 17 s on 16 vCPUs (AMD EPYC).", "r²SCAN relaxation of one form of the boundary, with single points of it and of the perfect crystal, in our DFT code (48 atoms): 57 s on 16 vCPUs (AMD EPYC).", "choice of the supercell (192 atoms): 2 s on 16 vCPUs (AMD EPYC).", "r²SCAN relaxation of the boundary's supercell, in our DFT code, 2 runs (192 atoms): 31 to 107 s each on 16 vCPUs (AMD EPYC).", "search for the weakest cut, on the learned potential PET-MAD (48 atoms): 30 s on 16 vCPUs (AMD EPYC).", "r²SCAN relaxation and single point of the cleaved cell, in our DFT code (48 atoms): 196 s on 16 vCPUs (AMD EPYC).", "r²SCAN single points of the bicrystal and the perfect crystal, in our DFT code (48 atoms): 154 s on 16 vCPUs (AMD EPYC).", "PBEsol relaxation of the bulk, in our DFT code (2 atoms): 13 s on 16 vCPUs (AMD EPYC).", "PBEsol single points of the bicrystal and the perfect crystal, in our DFT code (48 atoms): 67 s on 16 vCPUs (AMD EPYC).", "PBEsol single point of the cleaved cell, in our DFT code (48 atoms): 90 s on 16 vCPUs (AMD EPYC).", "RPBE relaxation of the bulk, in our DFT code (2 atoms): 14 s on 16 vCPUs (AMD EPYC).", "RPBE single points of the bicrystal and the perfect crystal, in our DFT code (48 atoms): 84 s on 16 vCPUs (AMD EPYC).", "RPBE single point of the cleaved cell, in our DFT code (48 atoms): 89 s on 16 vCPUs (AMD EPYC)."]}